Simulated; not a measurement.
{"material": "F-43m YNiBi(110) on F-43m AlSb(110)", "family": "junctions of semiconductors and insulators", "design": {"substrate": "AlSb", "film": "YNiBi", "fit": 1}, "method": "One abrupt interface between two stoichiometric slabs in vacuum, at 0 K, with the film strained to the substrate. Each crystal was relaxed beforehand in r²SCAN+rVV10 in VASP. The learned potential PET-MAD ranked its faces and endings, and with D3 chose the arrangement, and but for a ferromagnet set the film's thinning and inner displacements and each slab's far face, which DFT holds as they are. r²SCAN+rVV10 in our DFT code (PAW, 480 eV, dipole correction) relaxed up to 6 Å on each side of the interface, and the same atoms of each slab alone, for up to three pairs of endings. The values are those of the pair with the highest work of separation less what its two cuts cost in the potential. Band edges are those of the unstrained bulk crystals in HSE06, plus any spin–orbit shift from r²SCAN in VASP, lined up by the atoms' potentials in each slab's middle, and followed to the interface along any field there.", "check_against_measurements": {"summary": "The valence offsets were compared with published measurements on 103 pairs, whatever face was measured, and the conduction offsets on 40, many of them derived from measured gaps. They were 0.91 and 0.93 eV off (root mean square). Half of the valence offsets were within 0.38 eV, but 19 missed by over 1 eV, and the worst by 3.9 eV. Sorted afterwards, those with a face that is said to be made neutral by a partly filled plane, or with a warning of a field, did no better than predicting no change, and those with a gap of over 6 eV were about 1.2 eV off. The work and the dipole are unchecked. About a fifth of the library was added after this comparison: most of its magnets, ordered alloys and semimetals, every crystal of over 24 atoms, and those with Pr, Nd or a noble gas.", "properties": {"valence offset": {"bar": "missed, with a mean error in a change of 0.92 eV, against a bar of 0.35 and 1.76 for predicting no change", "least_change_taken_as_resolved": "0.95 eV"}, "conduction offset": {"bar": "missed, with a mean error in a change of 0.70 eV, against a bar of 0.35 and 1.42 for predicting no change", "least_change_taken_as_resolved": "0.95 eV"}}}, "known_limit": "Our DFT code often warns that a k-mesh, which is shifted off Γ, lacks the crystal's symmetry. For 107 bulk crystals with that warning, the HSE06 gaps were within 0.1 eV of VASP's. Its effect on the slabs is untested.", "warnings": ["Spin–orbit coupling may close or invert YNiBi's gap, which these edges don't allow for, so they may be out by a few tenths of an eV.", "Nothing tests whether the two crystals would react, or whether this interface could be grown. Other faces, endings or oxygen contents can give very different values."], "substrate": {"formula": "AlSb", "space_group": "F-43m", "lattice_lengths_A": [6.165, 6.165, 6.165], "face": "(110)", "cells_in_the_ending": 1, "outer_planes_before_relaxing": "AlSb, AlSb at 2.2 Å", "hse06_gap_eV": 1.55, "spin_orbit_coupling_included": true, "bare_ionisation_energy_eV": 5.07, "bare_electron_affinity_eV": 3.52}, "film": {"formula": "YNiBi", "space_group": "F-43m", "lattice_lengths_A": [6.427, 6.427, 6.427], "face": "(110)", "cells_in_the_ending": 1, "outer_planes_before_relaxing": "YNiBi, YNiBi at 2.3 Å", "hse06_gap_eV": 0.22, "spin_orbit_coupling_included": true, "bare_ionisation_energy_eV": 3.68, "bare_electron_affinity_eV": 3.46}, "fit": "1 cell of YNiBi(110) on 1 of AlSb(110), with [1-10] along [1-10], in 26.9 Å² and 52 atoms; the film is strained by −4.1% and −4.1% in the plane and +3.0% along its normal", "values": {"valence_offset_eV": 1.09, "conduction_offset_eV": -0.25, "work_of_separation_J_per_m2": 1.79, "shortest_distance_across_A": 2.62, "interface_dipole_eV": -0.31, "alignment": "straddling (type I), with the lower conduction edge in YNiBi and the higher valence edge in YNiBi"}, "standard_errors": {}, "definitions": {"valence_offset_eV": "The film's valence edge less the substrate's.", "conduction_offset_eV": "The film's conduction edge less the substrate's.", "work_of_separation_J_per_m2": "The energy to part the interface into two relaxed slabs, with the film still strained.", "shortest_distance_across_A": "The shortest distance between an atom of the substrate and one of the film.", "interface_dipole_eV": "How far joining raises the film's levels against the substrate's, from where a common vacuum level puts them."}, "search": ["the learned potential PET-MAD, with D3's dispersion, relaxed 32 placings, and has a work of separation of 1.77 J/m² for this one", "AlSb ends, before relaxing and in one cell of its face, in AlSb, AlSb at 2.2 Å", "YNiBi ends, before relaxing and in one cell of its face, in YNiBi, YNiBi at 2.3 Å"], "other_endings": [], "bonding": "shortest distance across 2.62 Å (Ni–Sb, the film's atom first); contacts within 1.17 times their covalent radii and 0.7 Å of both atoms' shortest: Ni–Sb 3.7 per nm² at 2.62 Å, Bi–Al 3.7 per nm² at 2.82 Å, Y–Al 3.7 per nm² at 2.99 Å, Y–Sb 7.4 per nm² at 3.17 Å", "structure": {"cell_A": [[4.359, 0.0, 0.0], [0.0, 6.165, 0.0], [0.0, 0.0, 60.48]], "symbols": "Al Sb Al Sb Al Sb Al Sb Al Sb Al Sb Al Sb Al Sb Al Sb Al Sb Al Sb Y Ni Bi Y Ni Bi Y Ni Bi Y Ni Bi Y Ni Bi Y Ni Bi Y Ni Bi Y Ni Bi Y Ni Bi Y Ni Bi", "substrate_atoms": 22, "positions_from_the_learned_potential_A": [[4.35, 0.49, 8.28], [2.18, 1.73, 7.47], [2.18, 3.06, 9.8], [0.0, 4.61, 9.94], [4.36, 0.02, 12.1], [2.18, 1.57, 12.05], [2.18, 3.08, 14.26], [0.0, 4.62, 14.26], [0.0, 0.0, 16.44], [2.18, 1.54, 16.44], [2.18, 3.08, 18.62], [0.0, 4.62, 18.62], [0.0, 0.0, 20.8], [2.18, 1.54, 20.8], [2.18, 3.08, 22.98], [0.0, 4.62, 22.98], [4.35, 0.02, 25.11], [2.18, 1.54, 25.17], [2.17, 3.07, 27.34], [4.35, 4.59, 27.25], [4.35, 6.14, 29.36], [2.17, 1.66, 29.59], [2.17, 4.65, 52.83], [4.35, 0.12, 52.66], [2.18, 1.58, 53.01], [4.35, 1.57, 50.53], [2.17, 3.14, 50.53], [4.35, 4.67, 50.49], [2.17, 4.65, 48.17], [4.35, 0.06, 48.17], [2.17, 1.6, 48.17], [4.35, 1.57, 45.83], [2.17, 3.14, 45.83], [4.35, 4.68, 45.83], [2.17, 4.65, 43.49], [4.35, 0.06, 43.49], [2.17, 1.6, 43.49], [4.35, 1.57, 41.15], [2.17, 3.14, 41.15], [4.35, 4.68, 41.15], [2.17, 4.65, 38.81], [4.35, 0.06, 38.81], [2.17, 1.6, 38.81], [4.35, 1.57, 36.48], [2.17, 3.14, 36.47], [4.35, 4.68, 36.47], [2.17, 4.64, 34.09], [4.35, 0.04, 34.15], [2.17, 1.6, 34.17], [4.35, 1.56, 31.89], [2.17, 3.1, 31.79], [4.35, 4.64, 31.75]], "relaxed_positions_A": [[4.35, 0.49, 8.28], [2.18, 1.73, 7.47], [2.18, 3.06, 9.8], [0.0, 4.61, 9.94], [4.36, 0.02, 12.1], [2.18, 1.57, 12.05], [2.18, 3.08, 14.26], [0.0, 4.62, 14.26], [0.0, 0.0, 16.44], [2.18, 1.54, 16.44], [2.18, 3.08, 18.62], [0.0, 4.62, 18.62], [0.0, 0.0, 20.8], [2.18, 1.54, 20.8], [2.18, 3.08, 22.98], [0.0, 4.62, 22.98], [4.36, 0.02, 25.12], [2.18, 1.55, 25.16], [2.17, 3.07, 27.36], [4.35, 4.6, 27.26], [4.35, 6.14, 29.38], [2.17, 1.68, 29.61], [2.17, 4.64, 52.85], [4.35, 0.11, 52.68], [2.17, 1.58, 53.03], [4.35, 1.57, 50.55], [2.17, 3.14, 50.55], [4.35, 4.67, 50.51], [2.17, 4.64, 48.19], [4.35, 0.05, 48.19], [2.17, 1.59, 48.19], [4.35, 1.56, 45.85], [2.17, 3.13, 45.85], [4.35, 4.68, 45.85], [2.17, 4.64, 43.51], [4.35, 0.05, 43.51], [2.17, 1.59, 43.51], [4.35, 1.56, 41.17], [2.17, 3.13, 41.17], [4.35, 4.68, 41.17], [2.17, 4.64, 38.83], [4.35, 0.05, 38.83], [2.17, 1.59, 38.83], [4.35, 1.57, 36.5], [2.17, 3.13, 36.49], [4.35, 4.68, 36.48], [2.17, 4.65, 34.12], [4.35, 0.05, 34.16], [2.17, 1.6, 34.19], [4.35, 1.56, 31.91], [2.17, 3.09, 31.82], [4.35, 4.64, 31.76]], "largest_force_eV_per_A": 0.016}, "notes_on_the_results": {"warnings": ["In the slab of YNiBi, the elements' potentials have shifted from the bulk's by amounts that differ by 0.35 eV, and their mean places its edges."]}, "run_times": ["structure search with the learned potential PET-MAD and D3 (52 atoms): 113 s on 16 vCPUs (AMD EPYC).", "r²SCAN+rVV10 potentials and edges of a bulk crystal in our DFT code, 2 runs (2 to 3 atoms): 8 to 10 s each on 16 vCPUs (AMD EPYC).", "HSE06 band edges of a bulk crystal in our DFT code, 2 runs (2 to 3 atoms): 12 to 15 s each on 16 vCPUs (AMD EPYC).", "r²SCAN+rVV10 relaxation of a slab in our DFT code, 3 runs (22 to 52 atoms): 14 to 100 s each on 16 vCPUs (AMD EPYC).", "r²SCAN+rVV10 single point of a slab in our DFT code, 3 runs (22 to 52 atoms): 25 to 129 s each on 16 vCPUs (AMD EPYC)."]}